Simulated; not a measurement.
{"material": "P-4m2 Ga₂AsP(100) [zincblende (110)] on P4/nmm LaOF(100)", "family": "junctions of semiconductors and insulators", "design": {"substrate": "LaOF", "film": "Ga2AsP", "fit": 1}, "method": "One abrupt interface between two stoichiometric slabs in vacuum, at 0 K, with the film strained to the substrate. Indices are on the axes of each space group's standard setting. Each crystal was relaxed beforehand in r²SCAN+rVV10 in VASP. The learned potential PET-MAD ranked its faces and endings, and with D3 chose the arrangement, and but for magnetic metals and some other magnets set the film's thinning and inner displacements and each slab's far face, which DFT holds as they are. r²SCAN+rVV10 in our DFT code (PAW, 480 eV, dipole correction) relaxed up to 6 Å on each side of the interface, and the same atoms of each slab alone, for up to three pairs of endings. The values are those of the pair with the highest work of separation less the cost of its two cuts, which is the potential's less what the bare slabs gain in DFT. Band edges are those of the unstrained bulk crystals in HSE06, plus any spin–orbit shift from r²SCAN in VASP, lined up by the atoms' potentials in each slab's middle, and followed to the interface along any field there.", "check_against_measurements": {"summary": "The valence offsets were compared with published measurements on 103 pairs, whatever face was measured, and the conduction offsets on 40, many of them derived from measured gaps. They were 0.91 and 0.93 eV off (root mean square). Half of the valence offsets were within 0.38 eV, but 19 missed by over 1 eV, and the worst by 3.9 eV. Sorted afterwards, those with a face that is said to be made neutral by a partly filled plane, or with a warning of a field, did no better than predicting no change, and those with a gap of over 6 eV were about 1.2 eV off. The work and the dipole are unchecked. About a fifth of the library was added after this comparison: most of its magnets, ordered alloys and semimetals, every crystal of over 24 atoms, and those with Pr, Nd or a noble gas.", "properties": {"valence offset": {"bar": "missed, with a mean error in a change of 0.92 eV, against a bar of 0.35 and 1.76 for predicting no change", "least_change_taken_as_resolved": "0.95 eV"}, "conduction offset": {"bar": "missed, with a mean error in a change of 0.70 eV, against a bar of 0.35 and 1.42 for predicting no change", "least_change_taken_as_resolved": "0.95 eV"}}}, "warnings": ["Under this face, Ga₂AsP's ordered cell has planes with unlike shares of As and P, where a random alloy's are alike. So its bare levels and the values belong to this ordering and ending, and needn't be the alloy's.", "Ga₂AsP is a small ordered cell, which stands for a crystal whose mixed atoms are usually disordered. Its gap and band edges may differ from a random one's by a few tenths of an eV.", "Nothing tests how far the two crystals would react in time, or whether this interface could be grown. Other faces, endings or oxygen contents can give very different values."], "substrate": {"formula": "LaOF", "space_group": "P4/nmm", "lattice_lengths_A": [4.059, 4.059, 5.797], "face": "(100)", "cells_in_the_ending": 1, "outer_planes_before_relaxing": "LaOF, LaOF at 2.0 Å", "on_the_relaxed_bare_face": "each element's outermost atom lies at a depth of 0.0 Å for O, 0.1 Å for F and 0.1 Å for La", "hse06_gap_eV": 6.39, "r2scan_rvv10_gap_without_spin_orbit_coupling_eV": 5.02, "spin_orbit_coupling_included": true, "bare_ionisation_energy_eV": 5.82, "bare_electron_affinity_eV": -0.57}, "film": {"formula": "Ga2AsP", "space_group": "P-4m2", "lattice_lengths_A": [3.912, 3.912, 5.561], "face": "(100)", "cells_in_the_ending": 1, "outer_planes_before_relaxing": "GaP, GaAs at 2.0 Å", "on_the_relaxed_bare_face": "each element's outermost atom lies at a depth of 0.0 Å for P, 0.5 Å for Ga and 2.0 Å for As", "note": "The lattice lengths are the unstrained crystal's, and the bare levels the strained film's.", "hse06_gap_eV": 1.76, "r2scan_rvv10_gap_without_spin_orbit_coupling_eV": 1.45, "spin_orbit_coupling_included": true, "bare_ionisation_energy_eV": 5.51, "bare_electron_affinity_eV": 3.75}, "fit": "1 cell of Ga₂AsP(100) on 1 of LaOF(100), with [010] along [010], in 23.5 Å² and 51 atoms; the film is strained by +4.2% and +3.7% in the plane and −1.8% along its normal", "values": {"valence_offset_eV": 2.98, "conduction_offset_eV": -1.65, "work_of_separation_J_per_m2": 1.52, "shortest_distance_across_A": 1.91, "interface_dipole_eV": 2.66, "alignment": "straddling (type I), with the lower conduction edge in Ga₂AsP and the higher valence edge in Ga₂AsP"}, "standard_errors": {}, "definitions": {"valence_offset_eV": "The film's valence edge less the substrate's.", "conduction_offset_eV": "The film's conduction edge less the substrate's.", "work_of_separation_J_per_m2": "The energy to part the interface into two relaxed slabs, with the film still strained.", "shortest_distance_across_A": "The shortest distance between an atom of the substrate and one of the film.", "interface_dipole_eV": "How far joining raises the film's levels against the substrate's, from where a common vacuum level puts them."}, "search": ["the learned potential PET-MAD, with D3's dispersion, relaxed 32 placings of 2 pairs of endings, and has a work of separation of 1.47 J/m² for this one", "LaOF ends, before relaxing and in one cell of its face, in LaOF, LaOF at 2.0 Å", "Ga₂AsP ends, before relaxing and in one cell of its face, in GaP, GaAs at 2.0 Å", "Ga₂AsP's indices are on its ordered cell's axes, and its (100) is the (110) face of its parent zincblende"], "other_endings": ["in the same DFT with Ga₂AsP ending in GaAs, GaP at 2.0 Å, which ranks 0.21 J/m² behind: valence offset +2.95 eV, conduction offset −1.68 eV, dipole +2.60 eV and work of separation 1.31 J/m², with a bare ionisation energy of 5.48 eV for Ga₂AsP and Ga–O nearest across (its joined cell's furthest atom, of F, moved 0.67 Å)"], "bonding": "shortest distance across 1.91 Å (Ga–O, the film's atom first); contacts within 1.17 times their covalent radii and 0.7 Å of both atoms' shortest: Ga–O 4.3 per nm² at 1.91 Å, P–La 4.3 per nm² at 3.09 Å", "structure": {"cell_A": [[4.059, 0.0, 0.0], [0.0, 5.797, 0.0], [0.0, 0.0, 53.76]], "symbols": "La O F La O F La O F La O F La O F La O F La O F La O F La O F Ga As Ga P Ga As Ga P Ga As Ga P Ga As Ga P Ga As Ga P Ga As Ga P", "substrate_atoms": 27, "positions_from_the_learned_potential_A": [[2.03, 1.3, 7.26], [0.0, 0.12, 7.18], [0.01, 2.89, 7.25], [4.06, 4.57, 9.1], [2.03, 0.05, 9.17], [2.03, 2.91, 9.2], [2.03, 1.25, 11.26], [4.06, 5.79, 11.22], [0.0, 2.9, 11.23], [0.0, 4.54, 13.26], [2.03, 0.0, 13.26], [2.03, 2.9, 13.26], [2.03, 1.25, 15.29], [0.0, 0.0, 15.29], [0.0, 2.9, 15.29], [0.0, 4.54, 17.32], [2.03, 0.0, 17.32], [2.03, 2.9, 17.32], [2.03, 1.26, 19.34], [4.06, 5.79, 19.38], [0.0, 2.9, 19.35], [0.0, 4.53, 21.41], [2.03, 0.05, 21.44], [2.03, 2.94, 21.29], [2.03, 1.3, 23.37], [0.0, 5.77, 23.59], [0.0, 2.58, 22.91], [2.02, 1.97, 45.88], [4.05, 0.79, 46.58], [0.0, 5.2, 44.54], [2.03, 3.83, 44.43], [2.03, 2.37, 42.5], [4.06, 0.9, 42.55], [0.0, 5.2, 40.6], [2.03, 3.82, 40.6], [2.03, 2.38, 38.68], [4.06, 0.92, 38.68], [0.0, 5.2, 36.76], [2.03, 3.82, 36.76], [2.03, 2.38, 34.83], [4.06, 0.92, 34.84], [0.0, 5.2, 32.91], [2.03, 3.82, 32.91], [2.03, 2.38, 30.99], [4.06, 0.92, 30.99], [0.0, 5.21, 29.05], [2.03, 3.83, 29.1], [2.03, 2.39, 27.21], [4.06, 0.93, 27.09], [0.0, 4.96, 25.32], [2.03, 3.76, 25.3]], "relaxed_positions_A": [[2.03, 1.3, 7.26], [0.0, 0.12, 7.18], [0.01, 2.89, 7.25], [4.06, 4.57, 9.1], [2.03, 0.05, 9.17], [2.03, 2.91, 9.2], [2.03, 1.25, 11.26], [4.06, 5.79, 11.22], [0.0, 2.9, 11.23], [0.0, 4.54, 13.26], [2.03, 0.0, 13.26], [2.03, 2.9, 13.26], [2.03, 1.25, 15.29], [0.0, 0.0, 15.29], [0.0, 2.9, 15.29], [0.0, 4.54, 17.32], [2.03, 0.0, 17.32], [2.03, 2.9, 17.32], [2.03, 1.27, 19.35], [4.06, 5.79, 19.37], [-0.0, 2.9, 19.33], [-0.0, 4.53, 21.41], [2.03, 0.05, 21.44], [2.03, 2.96, 21.26], [2.03, 1.31, 23.36], [-0.0, 5.77, 23.58], [-0.0, 2.57, 22.87], [2.02, 1.96, 45.88], [4.05, 0.78, 46.58], [0.0, 5.18, 44.53], [2.03, 3.82, 44.42], [2.03, 2.36, 42.5], [4.06, 0.88, 42.54], [0.0, 5.18, 40.6], [2.03, 3.81, 40.59], [2.03, 2.37, 38.67], [4.06, 0.91, 38.67], [0.0, 5.18, 36.75], [2.03, 3.81, 36.75], [2.03, 2.37, 34.83], [4.06, 0.91, 34.83], [0.0, 5.18, 32.91], [2.03, 3.81, 32.91], [2.03, 2.37, 30.99], [4.06, 0.91, 30.99], [-0.0, 5.18, 29.04], [2.03, 3.81, 29.09], [2.03, 2.38, 27.2], [4.06, 0.91, 27.08], [-0.0, 4.95, 25.3], [2.03, 3.73, 25.27]], "largest_force_eV_per_A": 0.013}, "run_times": ["structure search with the learned potential PET-MAD and D3 (51 atoms): 105 s on 16 vCPUs (AMD EPYC).", "r²SCAN+rVV10 potentials and edges of a bulk crystal in our DFT code, 2 runs (4 to 6 atoms): 4 to 7 s each on 16 vCPUs (AMD EPYC, Intel Xeon).", "HSE06 band edges of a bulk crystal in our DFT code, 2 runs (4 to 6 atoms): 6 to 8 s each on 16 vCPUs (AMD EPYC).", "r²SCAN+rVV10 relaxation of a slab in our DFT code, 5 runs (24 to 51 atoms): 28 to 135 s each on 16 vCPUs (Intel Xeon).", "r²SCAN+rVV10 single point of a slab in our DFT code, 5 runs (24 to 51 atoms): 20 to 81 s each on 16 vCPUs (Intel Xeon)."]}